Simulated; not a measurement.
{"formula": "RaTiTeO6", "space_group": "P-31c", "property": "orbital make-up of the electronic states", "method": {"name": "r²SCAN, with Löwdin's projections of the states", "program": "our DFT code", "known_error": "In our tests on 61 crystals, our DFT code and VASP agreed within 0.05 eV on a centre and 1 point on a share nine times in ten, but another choice of orbitals often changes a share by 10 to 60% of itself, and typically moves a centre by 0.1 eV, or by 0.3 for an early metal's d and 0.7 for a metal's p."}, "notes": ["Our DFT code projects the states on free atoms' orbitals, made orthogonal by Löwdin's method, and our own script averages over energy, so counts and shares are approximate.", "A shell's centre is the mean energy of the middle 80% of its filled states, over all its element's atoms, and its marks are the means around their 10% and 90% points. Its count includes its share of the bonds, so a formally empty shell has one too.", "What a shell has below the lowest energy that is counted, as in the 2s bands of N, O and F, is left out, so its count can be short.", "Energies are from the valence-band top, and states are counted down to −12 eV, or −17 for Te 5s. A shell may have gaps between its marks, so its centre is a mean and needn't be a level. Weight in a distant band can pull a mark far out, and the centre too.", "The shares of the highest filled and the lowest empty state are means over any states that are degenerate with them. Those within 0.3 eV can differ, since a flatter band nearby can outweigh that state.", "The rest of the states lies in shells that aren't named, such as most elements' outer s, or in no orbital, as between the atoms. Most metals' empty p shells aren't projected on, so their neighbours' counts and shares take in part of that weight.", "The empty d shell of Ra is projected on for the shares, and not for the counts.", "The d shell of Ra is wide enough to take in part of the neighbours' states, so its weight in the filled states can be too high.", "These states are calculated without spin–orbit coupling, which would split Te 5p.", "The remaining notes are on the crystal's structure and ground state.", "Nearly all the compounds of Ra from which the hull is built are copies of like elements' compounds, so a missing competing phase is likelier than usual.", "The gap in r²SCAN is typically 20 to 30% too narrow, by our tests."], "structure": {"cell": {"a": 5.249, "c": 11.852}, "sites": [["Ra", "2b", 0, 0, 0], ["Ti", "2c", "1/3", "2/3", 0.25], ["Te", "2d", "2/3", "1/3", 0.25], ["O", "12i", 0.0057, 0.3975, 0.6572]], "relaxed_in": "r²SCAN", "starting_structure": "a guess, made by putting other elements into another crystal's structure, with its cell estimated from like compounds, by learned potentials and a fit to DFT's volumes"}, "values": {"filled_shells": {"Ti 3d": {"electrons_per_atom": 1.9, "centre_eV": -2.64, "lower_mark_eV": -5.0, "upper_mark_eV": -1.0}, "Te 5s": {"electrons_per_atom": 0.7, "centre_eV": -8.73, "lower_mark_eV": -9.2, "upper_mark_eV": -7.5}, "Te 5p": {"electrons_per_atom": 1.2, "centre_eV": -4.83, "lower_mark_eV": -5.1, "upper_mark_eV": -3.8}, "O 2p": {"electrons_per_atom": 5.0, "centre_eV": -1.94, "lower_mark_eV": -5.1, "upper_mark_eV": -0.5}}, "shares_within_0.3_eV_of_the_valence_band_top_percent": {"O 2p": 94, "Ra 6d": 1, "Ti 3d": 1, "the rest": 4}, "shares_within_0.3_eV_of_the_conduction_band_bottom_percent": {"Ti 3d": 59, "O 2p": 18, "Te 5s": 15, "Ra 6d": 1, "the rest": 7}, "shares_of_the_highest_filled_state_percent": {"O 2p": 93, "the rest": 7}, "shares_of_the_lowest_empty_state_percent": {"Ti 3d": 55, "O 2p": 16, "Te 5s": 16, "Ra 6d": 1, "the rest": 12}}, "ground_state": {"method": "r²SCAN", "program": "our DFT code", "energy_above_hull_meV_per_atom": 0, "magnetic_order": "none"}, "run_times": {"this_property": ["Our DFT code, r²SCAN single point with density of states, 2 runs (18 atoms, 108 k-points, 720-point k-mesh for the density of states): 18 to 28 s each on 16 vCPUs (Intel Xeon).", "Of these, the runs added for the analysis of the shells (methods run: r²SCAN) used 7.5 vCPU-minutes.", "Of these, the runs added for the analysis of the band edges (methods run: r²SCAN) used 4.8 vCPU-minutes.", "A calculation may also rest on runs that weren't added for it."]}}